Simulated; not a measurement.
{"material": "Pm-3m HfIr₃(111) on P-3m1 HfS₂(0001)", "family": "metals on semiconductors and insulators", "design": {"substrate": "HfS2", "film": "HfIr3", "fit": 1}, "method": "One abrupt interface between two stoichiometric slabs in vacuum, at 0 K, with the film strained to the substrate. Indices are on the axes of each space group's standard setting. Each crystal was relaxed beforehand in r²SCAN+rVV10 in VASP. The learned potential PET-MAD ranked its faces and endings, and with D3 chose the arrangement, and but for magnetic metals and some other magnets set the film's thinning and inner displacements and each slab's far face, which DFT holds as they are. r²SCAN+rVV10 in our DFT code (PAW, 480 eV, dipole correction) relaxed up to 6 Å on each side of the interface, and the same atoms of each slab alone, for up to three pairs of endings. The values are those of the pair with the highest work of separation less the cost of its two cuts, which is the potential's less what the bare slabs gain in DFT. Band edges are those of the unstrained bulk crystals in HSE06, plus any spin–orbit shift from r²SCAN in VASP, lined up by the atoms' potentials in each slab's middle, and followed to the interface along any field there.", "check_against_measurements": {"summary": "The barriers were compared with published measurements on 249 pairs, whatever face was measured and with a pair's two barriers related by its measured gap, and were 0.45 eV off for electrons and 0.53 for holes (root mean square), with the largest misses on wide gaps. Their differences between two substrates under one metal beat predicting none, though for electrons only narrowly without the gaps of over 5 eV, but those between two metals on one substrate didn't: they were 0.44 eV off against 0.38, though 70% of those measured at 0.2 eV or more had the right sign. The works were compared with those of 62 pairs, mostly from liquid drops on ceramics or glass and then raised by 28% (the median by which the solid metals' calculated surface energies exceed their liquids' measured surface tensions), and were 0.76 J/m² too high on average, most of all on nitrides, SiC and diamond, and their differences were worse than predicting none (1.04 against 0.54 J/m²). The dipole is unchecked. Where two metals' barriers were calculated to differ by 0.65 eV or more, the measured difference was typically a third of that, so a ranking of metals is the calculation's, and may not hold in real contacts. The 25 electron barriers that were calculated at 0.6 eV or less, with 1.5 eV or more for holes, were 0.5 eV too low on average. About a fifth of the library was added after this comparison: most of its magnets, ordered alloys and semimetals, every crystal of over 24 atoms, and those with Pr, Nd or a noble gas. Eleven electron barriers with those metals, seven of them Cr's, were then 0.77 eV off, or 0.43 without Cr on BN, which was 2.2 eV too low. Three more were stopped unfinished.", "properties": {"electron barrier": {"bar": "missed, with an error in a change of substrate of 0.63 eV, against a bar of 0.40 and 1.31 for predicting no change", "least_change_taken_as_resolved": "0.65 eV"}, "hole barrier": {"bar": "missed, with an error in a change of substrate of 0.80 eV, against a bar of 0.40 and 1.71 for predicting no change", "least_change_taken_as_resolved": "0.8 eV"}}, "failed": {"a barrier's change between two metals on one substrate": "an error of 0.44 eV, against a bar of 0.40 and 0.38 for predicting no change", "work of separation": "an error in a change of 1.04 J/m², against a bar of 0.45 and 0.54 for predicting no change"}}, "known_limit": "Against measurements of liquid metals on crystals with a gap, this method's works of separation did worse than predicting no change. They are those of ideal, clean faces, and can be many times the measured ones, above all on diamond, SiC and nitrides.", "warnings": ["Nothing tests how far the two crystals would react in time, or whether this interface could be grown. Other faces, endings or oxygen contents can give very different values."], "caution": "Some of these results are doubtful; see the notes after them.", "substrate": {"formula": "HfS2", "space_group": "P-3m1", "lattice_lengths_A": [3.63, 3.63, 5.885], "face": "(0001)", "cells_in_the_ending": 1, "outer_planes_before_relaxing": "S, Hf at 1.4 Å, S at 2.9 Å", "on_the_relaxed_bare_face": "each element's outermost atom lies at a depth of 0.0 Å for S and 1.4 Å for Hf", "hse06_gap_eV": 1.85, "r2scan_rvv10_gap_without_spin_orbit_coupling_eV": 1.33, "spin_orbit_coupling_included": true, "bare_ionisation_energy_eV": 6.81, "bare_electron_affinity_eV": 4.96}, "film": {"formula": "HfIr3", "space_group": "Pm-3m", "lattice_lengths_A": [3.926, 3.926, 3.926], "face": "(111)", "cells_in_the_ending": 1, "outer_planes_before_relaxing": "HfIr₃, HfIr₃ at 2.3 Å", "on_the_relaxed_bare_face": "each element's outermost atom lies at a depth of 0.0 Å for Hf and 0.0 Å for Ir", "note": "The lattice lengths are the unstrained crystal's, and the bare levels the strained film's.", "bare_work_function_eV": 4.93}, "fit": "3 cells of HfIr₃(111) on 7 of HfS₂(0001), with [1-21] along [5-4-10], in 79.9 Å² and 156 atoms; the film is strained by −0.1% and −0.1% in the plane and +0.2% along its normal", "values": {"electron_barrier_eV": 0.24, "hole_barrier_eV": 1.61, "work_of_separation_J_per_m2": 1.46, "shortest_distance_across_A": 2.29, "interface_dipole_eV": -0.26}, "standard_errors": {"electron_barrier_eV": 0.2, "hole_barrier_eV": 0.2, "interface_dipole_eV": 0.2}, "definitions": {"electron_barrier_eV": "The substrate's conduction edge less the Fermi level.", "hole_barrier_eV": "The Fermi level less the substrate's valence edge.", "work_of_separation_J_per_m2": "The energy to part the interface into two relaxed slabs, with the film still strained.", "shortest_distance_across_A": "The shortest distance between an atom of the substrate and one of the film.", "interface_dipole_eV": "How far joining raises the film's levels against the substrate's, from where a common vacuum level puts them.", "standard_errors": "Rough allowances for tied endings, a field in a slab, charge in r²SCAN's bands or a semimetal's gap on the k-mesh. They aren't statistical, and leave out the method's own error."}, "search": ["the learned potential PET-MAD, with D3's dispersion, relaxed 32 placings, and has a work of separation of 1.81 J/m² for this one", "HfS₂ ends, before relaxing and in one cell of its face, in S, Hf at 1.4 Å, S at 2.9 Å", "HfIr₃ ends, before relaxing and in one cell of its face, in HfIr₃, HfIr₃ at 2.3 Å"], "other_endings": [], "bonding": "shortest distance across 2.29 Å (Ir–S, the film's atom first); contacts within 1.17 times their covalent radii and 0.7 Å of both atoms' shortest: Ir–S 11.3 per nm² at 2.29–2.52 Å, Hf–S 5.0 per nm² at 2.52–2.87 Å", "structure": {"cell_A": [[-1.815, 9.431, 0.0], [-7.26, -6.287, 0.0], [0.0, 0.0, 48.0]], "symbols": "S Hf S S Hf S S Hf S S Hf S S Hf S S Hf S S Hf S S Hf S S Hf S S Hf S S Hf S S Hf S S Hf S S Hf S S Hf S S Hf S S Hf S S Hf S S Hf S S Hf S S Hf S S Hf S S Hf S S Hf S S Hf S S Hf S S Hf S S Hf S Hf Ir Ir Ir Hf Ir Ir Ir Hf Ir Ir Ir Hf Ir Ir Ir Hf Ir Ir Ir Hf Ir Ir Ir Hf Ir Ir Ir Hf Ir Ir Ir Hf Ir Ir Ir Hf Ir Ir Ir Hf Ir Ir Ir Hf Ir Ir Ir Hf Ir Ir Ir Hf Ir Ir Ir Hf Ir Ir Ir Hf Ir Ir Ir Hf Ir Ir Ir Hf Ir Ir Ir", "substrate_atoms": 84, "positions_from_the_learned_potential_A": [[-3.63, -2.1, 7.05], [-5.45, -3.16, 8.49], [-5.45, -1.06, 9.92], [-3.63, -2.1, 12.93], [-5.44, -3.14, 14.37], [-5.44, -1.05, 15.8], [-3.63, -2.1, 18.82], [-5.44, -3.14, 20.25], [-5.44, -1.05, 21.69], [-3.82, -2.16, 24.72], [-5.48, -3.15, 26.52], [-5.56, -0.78, 27.41], [-5.45, 1.04, 7.05], [-7.27, -0.01, 8.49], [-7.26, 2.09, 9.92], [-5.44, 1.05, 12.93], [-7.26, 0.0, 14.37], [-7.26, 2.1, 15.8], [-5.44, 1.05, 18.82], [-7.26, 0.0, 20.25], [-7.26, 2.1, 21.69], [-5.34, 1.19, 24.58], [-7.23, 0.01, 25.64], [-7.36, 1.91, 27.41], [-1.82, 1.04, 7.05], [-3.64, -0.01, 8.49], [-3.63, 2.09, 9.92], [-1.81, 1.05, 12.93], [-3.63, 0.0, 14.37], [-3.63, 2.1, 15.8], [-1.81, 1.05, 18.82], [-3.63, 0.0, 20.25], [-3.63, 2.1, 21.69], [-1.8, 1.1, 24.68], [-3.6, -0.02, 26.0], [-3.62, 1.93, 27.69], [-3.63, 4.18, 7.05], [-5.45, 3.13, 8.49], [-5.45, 5.23, 9.92], [-3.63, 4.19, 12.93], [-5.44, 3.14, 14.37], [-5.44, 5.24, 15.8], [-3.63, 4.19, 18.82], [-5.44, 3.14, 20.25], [-5.44, 5.24, 21.69], [-3.65, 4.05, 24.73], [-5.44, 3.1, 26.29], [-5.21, 5.32, 27.7], [-7.26, 4.18, 7.05], [-1.82, 9.42, 8.49], [-7.26, -4.2, 9.92], [-7.26, 4.19, 12.93], [0.0, 0.0, 14.37], [-7.26, -4.19, 15.8], [-7.26, 4.19, 18.82], [0.0, 0.0, 20.25], [-7.26, -4.19, 21.69], [-7.17, 4.27, 24.88], [-7.25, -6.26, 26.05], [-7.35, -4.38, 27.75], [-7.26, -2.1, 7.05], [-1.82, 3.13, 8.49], [-1.82, 5.23, 9.92], [-7.26, -2.1, 12.93], [-1.81, 3.14, 14.37], [-1.81, 5.24, 15.8], [-7.26, -2.1, 18.82], [-1.81, 3.14, 20.25], [-1.81, 5.24, 21.69], [-7.19, -2.32, 24.77], [-1.82, 3.1, 26.25], [-1.76, 5.39, 27.21], [-1.82, 7.33, 7.05], [-3.64, 6.27, 8.49], [-1.82, -1.06, 9.92], [-1.81, 7.33, 12.93], [-3.63, 6.29, 14.37], [-1.81, -1.05, 15.8], [-1.81, 7.33, 18.82], [-3.63, 6.29, 20.25], [-1.81, -1.05, 21.69], [-1.88, 7.44, 24.46], [-3.66, 6.29, 25.79], [-1.83, -1.2, 27.47], [-5.61, -2.09, 40.92], [-1.98, 1.05, 40.95], [-1.07, 3.66, 40.95], [-6.52, -4.71, 40.95], [-0.78, 2.1, 38.74], [-4.41, -1.05, 38.73], [-5.31, -3.66, 38.73], [-7.12, -1.57, 38.73], [-1.38, 5.24, 36.46], [-6.83, -3.14, 36.46], [-5.92, -0.52, 36.46], [-2.29, 2.62, 36.46], [-5.62, -2.09, 34.19], [-1.99, 1.05, 34.17], [-1.08, 3.67, 34.19], [-6.52, -4.71, 34.18], [-0.78, 2.11, 31.92], [-4.4, -1.05, 31.89], [-5.32, -3.67, 31.89], [-7.13, -1.57, 31.91], [-1.39, 5.25, 29.72], [-6.8, -3.12, 29.63], [-0.47, 0.53, 29.7], [-2.33, 2.66, 29.64], [-1.98, 8.39, 40.92], [-5.61, 5.24, 40.95], [-2.89, -1.58, 40.95], [-2.89, 5.76, 40.95], [-4.41, 6.29, 38.74], [-8.04, 3.14, 38.73], [-1.68, 6.81, 38.73], [-1.68, -0.52, 38.73], [-3.2, 0.0, 36.46], [-3.2, 7.34, 36.46], [-0.47, 0.53, 36.46], [-4.1, -2.62, 36.46], [-1.99, 8.38, 34.2], [-5.62, 5.24, 34.18], [-2.89, -1.57, 34.19], [-2.89, 5.76, 34.19], [-4.4, 6.29, 31.95], [-8.04, 3.14, 31.92], [-1.68, 6.81, 31.91], [-1.69, -0.52, 31.9], [-3.2, -0.02, 29.68], [-3.17, 7.39, 29.7], [-4.09, 4.73, 29.74], [-4.11, -2.64, 29.69], [-3.8, 3.15, 40.92], [-7.42, 0.0, 40.95], [-6.52, 2.61, 40.95], [-4.7, 0.53, 40.95], [-6.22, 1.05, 38.74], [-2.59, 4.19, 38.73], [-3.5, 1.58, 38.73], [-5.31, 3.67, 38.73], [-6.83, 4.19, 36.46], [-5.01, 2.1, 36.46], [-4.1, 4.72, 36.46], [-7.73, 1.57, 36.46], [-3.8, 3.15, 34.2], [-7.43, -0.0, 34.19], [-6.52, 2.62, 34.18], [-4.7, 0.52, 34.18], [-6.22, 1.04, 31.94], [-2.58, 4.19, 31.91], [-3.5, 1.57, 31.9], [-5.32, 3.66, 31.9], [-6.83, 4.16, 29.72], [-4.98, 2.13, 29.68], [-5.9, -0.57, 29.69], [-7.73, 1.58, 29.69]], "relaxed_positions_A": [[-3.63, -2.1, 7.05], [-5.45, -3.16, 8.49], [-5.45, -1.06, 9.92], [-3.63, -2.1, 12.93], [-5.44, -3.14, 14.37], [-5.44, -1.05, 15.8], [-3.63, -2.1, 18.82], [-5.44, -3.14, 20.25], [-5.44, -1.05, 21.69], [-3.81, -2.18, 24.69], [-5.49, -3.19, 26.5], [-5.5, -0.82, 27.44], [-5.45, 1.04, 7.05], [-7.27, -0.01, 8.49], [-7.26, 2.09, 9.92], [-5.44, 1.05, 12.93], [-7.26, 0.0, 14.37], [-7.26, 2.1, 15.8], [-5.44, 1.05, 18.82], [-7.26, 0.0, 20.25], [-7.26, 2.1, 21.69], [-5.35, 1.2, 24.58], [-7.2, -0.0, 25.72], [-7.34, 1.92, 27.47], [-1.82, 1.04, 7.05], [-3.64, -0.01, 8.49], [-3.63, 2.09, 9.92], [-1.81, 1.05, 12.93], [-3.63, 0.0, 14.37], [-3.63, 2.1, 15.8], [-1.81, 1.05, 18.82], [-3.63, 0.0, 20.25], [-3.63, 2.1, 21.69], [-1.78, 1.15, 24.72], [-3.61, -0.02, 25.95], [-3.63, 1.87, 27.71], [-3.63, 4.18, 7.05], [-5.45, 3.13, 8.49], [-5.45, 5.23, 9.92], [-3.63, 4.19, 12.93], [-5.44, 3.14, 14.37], [-5.44, 5.24, 15.8], [-3.63, 4.19, 18.82], [-5.44, 3.14, 20.25], [-5.44, 5.24, 21.69], [-3.61, 4.06, 24.8], [-5.44, 3.12, 26.3], [-5.26, 5.32, 27.75], [-7.26, 4.18, 7.05], [-1.82, 9.42, 8.49], [-7.26, -4.2, 9.92], [-7.26, 4.19, 12.93], [0.0, 0.0, 14.37], [-7.26, -4.19, 15.8], [-7.26, 4.19, 18.82], [0.0, 0.0, 20.25], [-7.26, -4.19, 21.69], [-7.16, 4.25, 24.84], [-7.23, -6.24, 26.08], [-7.3, -4.43, 27.81], [-7.26, -2.1, 7.05], [-1.82, 3.13, 8.49], [-1.82, 5.23, 9.92], [-7.26, -2.1, 12.93], [-1.81, 3.14, 14.37], [-1.81, 5.24, 15.8], [-7.26, -2.1, 18.82], [-1.81, 3.14, 20.25], [-1.81, 5.24, 21.69], [-7.21, -2.3, 24.82], [-1.79, 3.11, 26.4], [-1.77, 5.47, 27.25], [-1.82, 7.33, 7.05], [-3.64, 6.27, 8.49], [-1.82, -1.06, 9.92], [-1.81, 7.33, 12.93], [-3.63, 6.29, 14.37], [-1.81, -1.05, 15.8], [-1.81, 7.33, 18.82], [-3.63, 6.29, 20.25], [-1.81, -1.05, 21.69], [-1.83, 7.44, 24.48], [-3.63, 6.33, 25.78], [-1.85, -1.19, 27.46], [-5.62, -2.1, 40.93], [-1.98, 1.04, 40.96], [-1.08, 3.65, 40.96], [-6.52, -4.72, 40.96], [-0.78, 2.09, 38.75], [-4.41, -1.06, 38.74], [-5.32, -3.67, 38.74], [-7.13, -1.58, 38.74], [-1.38, 5.23, 36.47], [-6.83, -3.15, 36.47], [-5.92, -0.53, 36.47], [-2.29, 2.61, 36.47], [-5.62, -2.1, 34.21], [-1.99, 1.05, 34.18], [-1.08, 3.66, 34.2], [-6.53, -4.72, 34.19], [-0.79, 2.1, 31.91], [-4.4, -1.05, 31.92], [-5.33, -3.69, 31.9], [-7.15, -1.57, 31.93], [-1.39, 5.27, 29.73], [-6.82, -3.12, 29.62], [-0.47, 0.51, 29.69], [-2.32, 2.67, 29.62], [-1.99, 8.38, 40.93], [-5.61, 5.23, 40.96], [-2.89, -1.58, 40.96], [-2.89, 5.76, 40.96], [-4.41, 6.29, 38.75], [-8.04, 3.14, 38.74], [-1.69, 6.81, 38.74], [-1.68, -0.53, 38.74], [-3.2, -0.01, 36.47], [-3.2, 7.33, 36.47], [-0.48, 0.52, 36.47], [-4.11, -2.62, 36.47], [-1.99, 8.38, 34.22], [-5.63, 5.24, 34.19], [-2.9, -1.58, 34.2], [-2.89, 5.75, 34.2], [-4.41, 6.28, 31.93], [-8.04, 3.15, 31.94], [-1.69, 6.81, 31.93], [-1.7, -0.52, 31.92], [-3.21, -0.02, 29.69], [-3.19, 7.4, 29.71], [-4.1, 4.72, 29.74], [-4.1, -2.65, 29.7], [-3.8, 3.14, 40.93], [-7.43, -0.01, 40.96], [-6.52, 2.61, 40.96], [-4.71, 0.52, 40.96], [-6.23, 1.05, 38.75], [-2.6, 4.18, 38.74], [-3.5, 1.57, 38.74], [-5.31, 3.66, 38.74], [-6.83, 4.19, 36.47], [-5.02, 2.09, 36.47], [-4.11, 4.71, 36.47], [-7.74, 1.57, 36.47], [-3.81, 3.14, 34.21], [-7.43, -0.01, 34.2], [-6.53, 2.62, 34.18], [-4.71, 0.52, 34.19], [-6.22, 1.03, 31.92], [-2.59, 4.18, 31.91], [-3.5, 1.55, 31.92], [-5.34, 3.65, 31.91], [-6.83, 4.15, 29.7], [-4.99, 2.12, 29.68], [-5.9, -0.59, 29.71], [-7.74, 1.57, 29.71]], "largest_force_eV_per_A": 0.066}, "notes_on_the_results": {"warnings": ["The Fermi level has reached r²SCAN's own conduction band, whose carriers hold it back, so the barriers are less sure. The edges are read just behind the relaxed atoms."]}, "run_times": ["structure search with the learned potential PET-MAD and D3 (156 atoms): 319 s on 16 vCPUs (AMD EPYC).", "r²SCAN+rVV10 potentials and edges of a bulk crystal in our DFT code (3 atoms): 5 s on 16 vCPUs (AMD EPYC).", "HSE06 band edges of a bulk crystal in our DFT code (3 atoms): 8 s on 16 vCPUs (AMD EPYC).", "r²SCAN+rVV10 relaxation of a slab in our DFT code, 3 runs (72 to 156 atoms): 29 to 593 s each on 16 vCPUs (AMD EPYC, Intel Xeon).", "r²SCAN+rVV10 single point of a slab in our DFT code (156 atoms): 440 s on 60 vCPUs (AMD EPYC).", "r²SCAN+rVV10 single point of a slab in our DFT code, 2 runs (72 to 84 atoms): 175 to 191 s each on 16 vCPUs (AMD EPYC, Intel Xeon)."]}